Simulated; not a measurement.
{"material": "Fm-3m CsF(100) on I4₁/amd LuPO₄(110)", "family": "junctions of semiconductors and insulators", "design": {"substrate": "LuPO4", "film": "CsF", "fit": 1}, "method": "One abrupt interface between two stoichiometric slabs in vacuum, at 0 K, with the film strained to the substrate. Indices are on the axes of each space group's standard setting. Each crystal was relaxed beforehand in r²SCAN+rVV10 in VASP. The learned potential PET-MAD ranked its faces and endings, and with D3 chose the arrangement, and but for magnetic metals and some other magnets set the film's thinning and inner displacements and each slab's far face, which DFT holds as they are. r²SCAN+rVV10 in our DFT code (PAW, 480 eV, dipole correction) relaxed up to 6 Å on each side of the interface, and the same atoms of each slab alone, for up to three pairs of endings. The values are those of the pair with the highest work of separation less the cost of its two cuts, which is the potential's less what the bare slabs gain in DFT. Band edges are those of the unstrained bulk crystals in HSE06, plus any spin–orbit shift from r²SCAN in VASP, lined up by the atoms' potentials in each slab's middle, and followed to the interface along any field there.", "check_against_measurements": {"summary": "The valence offsets were compared with published measurements on 103 pairs, whatever face was measured, and the conduction offsets on 40, many of them derived from measured gaps. They were 0.91 and 0.93 eV off (root mean square). Half of the valence offsets were within 0.38 eV, but 19 missed by over 1 eV, and the worst by 3.9 eV. Sorted afterwards, those with a face that is said to be made neutral by a partly filled plane, or with a warning of a field, did no better than predicting no change, and those with a gap of over 6 eV were about 1.2 eV off. The work and the dipole are unchecked. About a fifth of the library was added after this comparison: most of its magnets, ordered alloys and semimetals, every crystal of over 24 atoms, and those with Pr, Nd or a noble gas.", "properties": {"valence offset": {"bar": "missed, with a mean error in a change of 0.92 eV, against a bar of 0.35 and 1.76 for predicting no change", "least_change_taken_as_resolved": "0.95 eV"}, "conduction offset": {"bar": "missed, with a mean error in a change of 0.70 eV, against a bar of 0.35 and 1.42 for predicting no change", "least_change_taken_as_resolved": "0.95 eV"}}}, "known_limit": "Where our DFT code holds a lanthanide's 4f shell in the core, it uses pslibrary's PAW files with an added f projector. That projector was set by agreement with VASP, so a repeat in VASP isn't wholly independent. Our DFT code often warns that a k-mesh, which is shifted off Γ, lacks the crystal's symmetry. For 107 bulk crystals with that warning, the HSE06 gaps were within 0.1 eV of VASP's. Its effect on the slabs is untested.", "warnings": ["The 4f electrons of Lu are held in the core, as for a trivalent atom, by pslibrary's PAW files with an added f projector that was set by agreement with VASP.", "Nothing tests how far the two crystals would react in time, or whether this interface could be grown. Other faces, endings or oxygen contents can give very different values."], "caution": "Some of these results are doubtful; see the notes after them.", "substrate": {"formula": "LuPO4", "space_group": "I4_1/amd", "lattice_lengths_A": [6.708, 6.708, 5.913], "face": "(110)", "cells_in_the_ending": 1, "outer_planes_before_relaxing": "O₂, LuP at 0.8 Å, O₂ at 1.7 Å, O₂ at 2.4 Å", "on_the_relaxed_bare_face": "each element's outermost atom lies at a depth of 0.0 Å for O, 0.8 Å for P and 1.0 Å for Lu", "hse06_gap_eV": 8.29, "r2scan_rvv10_gap_without_spin_orbit_coupling_eV": 7.06, "spin_orbit_coupling_included": true, "bare_ionisation_energy_eV": 9.15, "bare_electron_affinity_eV": 0.86}, "film": {"formula": "CsF", "space_group": "Fm-3m", "lattice_lengths_A": [5.951, 5.951, 5.951], "face": "(100)", "cells_in_the_ending": 1, "outer_planes_before_relaxing": "CsF, CsF at 3.0 Å", "on_the_relaxed_bare_face": "each element's outermost atom lies at a depth of 0.0 Å for Cs and 0.2 Å for F", "note": "The lattice lengths are the unstrained crystal's, and the bare levels the strained film's.", "hse06_gap_eV": 7.35, "r2scan_rvv10_gap_without_spin_orbit_coupling_eV": 6.09, "spin_orbit_coupling_included": true, "bare_ionisation_energy_eV": 6.72, "bare_electron_affinity_eV": -0.63}, "fit": "5 cells of CsF(100) on 3 of LuPO₄(110), with [001] along [001], in 84.1 Å² and 214 atoms; the film is strained by −0.6% and −4.3% in the plane and +1.4% along its normal", "values": {"valence_offset_eV": -0.42, "conduction_offset_eV": -1.36, "work_of_separation_J_per_m2": 0.62, "shortest_distance_across_A": 2.1, "interface_dipole_eV": -2.85, "alignment": "staggered (type II), with the lower conduction edge in CsF and the higher valence edge in LuPO₄"}, "standard_errors": {}, "definitions": {"valence_offset_eV": "The film's valence edge less the substrate's.", "conduction_offset_eV": "The film's conduction edge less the substrate's.", "work_of_separation_J_per_m2": "The energy to part the interface into two relaxed slabs, with the film still strained.", "shortest_distance_across_A": "The shortest distance between an atom of the substrate and one of the film.", "interface_dipole_eV": "How far joining raises the film's levels against the substrate's, from where a common vacuum level puts them."}, "search": ["the learned potential PET-MAD, with D3's dispersion, relaxed 32 placings, and has a work of separation of 0.60 J/m² for this one", "LuPO₄ ends, before relaxing and in one cell of its face, in O₂, LuP at 0.8 Å, O₂ at 1.7 Å, O₂ at 2.4 Å", "CsF ends, before relaxing and in one cell of its face, in CsF, CsF at 3.0 Å"], "other_endings": [], "bonding": "shortest distance across 2.10 Å (F–Lu, the film's atom first); contacts within 1.17 times their covalent radii and 0.7 Å of both atoms' shortest: F–Lu 2.4 per nm² at 2.10 Å, Cs–O 10.7 per nm² at 2.78–3.47 Å, Cs–Lu 1.2 per nm² at 3.98 Å", "structure": {"cell_A": [[3.128, 5.018, 0.0], [-13.64, 5.018, 0.0], [0.0, 0.0, 53.76]], "symbols": "O O Lu P O O O O Lu P O O O O Lu P O O O O Lu P O O O O Lu P O O O O Lu P O O O O Lu P O O O O Lu P O O O O Lu P O O O O Lu P O O O O Lu P O O O O Lu P O O O O Lu P O O O O Lu P O O O O Lu P O O O O Lu P O O O O Lu P O O O O Lu P O O O O Lu P O O O O Lu P O O O O Lu P O O O O Lu P O O O O Lu P O O O O Lu P O O Cs F Cs F Cs F Cs F Cs F Cs F Cs F Cs F Cs F Cs F Cs F Cs F Cs F Cs F Cs F Cs F Cs F Cs F Cs F Cs F Cs F Cs F Cs F Cs F Cs F Cs F Cs F Cs F Cs F Cs F Cs F Cs F Cs F Cs F Cs F", "substrate_atoms": 144, "positions_from_the_learned_potential_A": [[-3.66, 6.22, 7.07], [-9.31, 8.83, 7.06], [-5.26, 5.02, 8.08], [-9.28, 7.52, 7.86], [-4.97, 7.25, 8.76], [-8.01, 7.8, 8.77], [-6.81, 5.36, 9.57], [-9.3, 4.67, 9.57], [-6.49, 7.53, 10.37], [-8.05, 5.02, 10.41], [-8.25, 6.28, 11.25], [-7.84, 3.75, 11.25], [-7.5, 8.77, 11.95], [-5.47, 6.28, 11.95], [-9.28, 7.53, 12.8], [-5.26, 5.02, 12.8], [-12.07, 4.65, 13.65], [-4.03, 5.39, 13.65], [-5.26, 7.9, 14.33], [-7.71, 7.16, 14.33], [-8.05, 5.02, 15.18], [-6.49, 7.53, 15.18], [-9.82, 3.77, 16.02], [-6.28, 6.26, 16.02], [-3.48, 6.26, 16.7], [-9.49, 8.79, 16.7], [-10.85, 5.02, 17.55], [-9.28, 7.53, 17.55], [-4.92, 7.16, 18.39], [-8.05, 7.9, 18.39], [-6.82, 5.39, 19.07], [-9.28, 4.65, 19.07], [-6.49, 7.53, 19.92], [-8.05, 5.02, 19.92], [-8.27, 6.28, 20.77], [-7.83, 3.76, 20.76], [-7.5, 8.78, 21.48], [-5.46, 6.29, 21.48], [-9.28, 7.53, 22.34], [-5.28, 5.03, 22.33], [-12.06, 4.64, 23.18], [-4.02, 5.39, 23.17], [-5.21, 7.88, 23.89], [-7.73, 7.16, 23.9], [-8.16, 5.09, 24.79], [-6.45, 7.47, 24.75], [-9.76, 3.7, 25.6], [-6.25, 6.18, 25.53], [-9.25, 6.22, 7.07], [-1.26, 3.81, 7.06], [-10.85, 5.02, 8.08], [-1.23, 2.51, 7.86], [-10.56, 7.25, 8.76], [0.04, 2.78, 8.77], [-12.4, 5.36, 9.57], [1.88, 4.67, 9.57], [1.56, 2.51, 10.37], [3.13, 5.02, 10.41], [-0.2, 1.26, 11.25], [-10.31, 8.77, 11.25], [0.55, 3.76, 11.95], [-11.06, 6.28, 11.95], [-1.23, 2.51, 12.8], [-10.85, 5.02, 12.8], [-0.89, 4.65, 13.65], [-9.62, 5.39, 13.65], [-10.85, 7.9, 14.33], [0.34, 2.14, 14.33], [0.0, 0.0, 15.18], [-12.08, 7.53, 15.18], [1.36, 3.77, 16.02], [-11.87, 6.26, 16.02], [-9.07, 6.26, 16.7], [-1.44, 3.77, 16.7], [0.33, 5.02, 17.55], [-1.23, 2.51, 17.55], [-10.51, 7.16, 18.39], [-0.0, 2.88, 18.39], [-12.41, 5.39, 19.07], [1.9, 4.65, 19.07], [1.56, 2.51, 19.92], [0.0, 0.0, 19.92], [-0.22, 1.26, 20.76], [-10.3, 8.78, 20.77], [0.53, 3.74, 21.48], [-11.06, 6.28, 21.48], [-1.23, 2.47, 22.34], [-10.84, 5.02, 22.33], [-0.89, 4.65, 23.17], [-9.62, 5.39, 23.18], [-10.83, 7.88, 23.91], [0.29, 2.16, 23.89], [-10.39, 9.96, 24.79], [1.52, 2.58, 24.76], [1.33, 3.87, 25.53], [-11.95, 6.34, 25.61], [-1.2, 1.2, 7.07], [-6.84, 3.81, 7.06], [0.33, 5.02, 8.08], [-3.69, 7.52, 7.86], [-2.5, 2.23, 8.76], [-5.55, 2.78, 8.77], [-1.22, 5.36, 9.57], [-3.71, 4.67, 9.57], [-4.03, 2.51, 10.37], [-2.46, 5.02, 10.41], [-2.66, 6.28, 11.25], [-2.26, 3.75, 11.25], [-5.04, 3.76, 11.95], [-3.01, 1.26, 11.95], [-3.69, 7.53, 12.8], [0.33, 5.02, 12.8], [-6.48, 4.65, 13.65], [1.56, 5.39, 13.65], [-2.8, 2.88, 14.33], [-5.25, 2.14, 14.33], [-2.46, 5.02, 15.18], [-4.03, 2.51, 15.18], [-4.23, 3.77, 16.02], [-0.69, 6.26, 16.02], [-1.02, 1.24, 16.7], [-7.03, 3.77, 16.7], [-5.26, 5.02, 17.55], [-6.82, 2.51, 17.55], [-2.46, 2.14, 18.39], [-5.59, 2.88, 18.39], [-1.23, 5.39, 19.07], [-3.69, 4.65, 19.07], [-4.03, 2.51, 19.92], [-2.46, 5.02, 19.92], [-2.67, 6.28, 20.77], [-2.25, 3.76, 20.77], [-5.04, 3.77, 21.49], [-3.01, 1.25, 21.5], [-6.82, 2.55, 22.34], [0.36, 5.0, 22.33], [-6.5, 4.68, 23.17], [1.59, 5.35, 23.17], [-2.76, 2.77, 24.02], [-5.29, 2.24, 24.0], [-2.46, 5.02, 24.57], [-4.03, 2.51, 24.9], [-4.04, 3.81, 25.72], [-0.9, 6.23, 25.73], [-11.22, 7.01, 46.7], [-9.66, 9.52, 46.56], [-9.65, 9.53, 43.62], [-11.22, 7.02, 43.72], [-11.22, 7.01, 40.59], [-9.65, 9.52, 40.59], [-9.65, 9.52, 37.57], [-11.22, 7.01, 37.57], [-11.22, 7.01, 34.56], [-9.65, 9.52, 34.56], [-9.72, 9.54, 31.56], [-11.16, 6.96, 31.35], [-11.2, 7.08, 28.19], [-9.91, 9.27, 26.75], [-2.41, 5.0, 46.7], [-3.98, 2.5, 46.56], [-3.97, 2.5, 43.62], [-2.41, 5.01, 43.72], [-2.41, 5.0, 40.59], [-3.97, 2.5, 40.59], [-3.97, 2.5, 37.57], [-2.41, 5.0, 37.57], [-2.41, 5.0, 34.56], [-3.97, 2.5, 34.56], [-3.98, 2.5, 31.6], [-2.42, 5.01, 31.56], [-2.41, 5.03, 28.58], [-3.98, 2.52, 28.83], [-1.56, 0.99, 46.7], [0.0, 3.5, 46.56], [0.01, 3.51, 43.62], [-1.55, 1.0, 43.72], [-1.56, 0.99, 40.59], [0.01, 3.5, 40.59], [0.01, 3.5, 37.57], [-1.56, 0.99, 37.57], [-1.56, 0.99, 34.56], [0.01, 3.5, 34.56], [-0.04, 3.43, 31.5], [-1.59, 0.89, 31.51], [-1.83, 0.94, 27.99], [-0.06, 3.29, 28.69], [-7.24, 8.02, 46.7], [-8.81, 5.51, 46.56], [-8.8, 5.51, 43.62], [-7.24, 8.02, 43.72], [-7.24, 8.02, 40.59], [-8.8, 5.51, 40.59], [-8.8, 5.51, 37.57], [-7.24, 8.02, 37.57], [-7.24, 8.02, 34.56], [-8.8, 5.51, 34.56], [-8.77, 5.48, 31.56], [-7.33, 8.06, 31.35], [-7.27, 7.96, 28.19], [-8.61, 5.75, 26.77], [-6.39, 4.0, 46.7], [-4.83, 6.51, 46.56], [-4.82, 6.52, 43.62], [-6.38, 4.01, 43.72], [-6.39, 4.0, 40.59], [-4.82, 6.51, 40.59], [-4.82, 6.51, 37.57], [-6.39, 4.0, 37.57], [-6.39, 4.0, 34.56], [-4.82, 6.51, 34.56], [-4.79, 6.58, 31.49], [-6.38, 4.11, 31.5], [-6.14, 4.1, 28.01], [-4.76, 6.77, 28.68]], "relaxed_positions_A": [[-3.66, 6.22, 7.07], [-9.31, 8.83, 7.06], [-5.26, 5.02, 8.08], [-9.28, 7.52, 7.86], [-4.97, 7.25, 8.76], [-8.01, 7.8, 8.77], [-6.81, 5.36, 9.57], [-9.3, 4.67, 9.57], [-6.49, 7.53, 10.37], [-8.05, 5.02, 10.41], [-8.25, 6.28, 11.25], [-7.84, 3.75, 11.25], [-7.5, 8.77, 11.95], [-5.47, 6.28, 11.95], [-9.28, 7.53, 12.8], [-5.26, 5.02, 12.8], [-12.07, 4.65, 13.65], [-4.03, 5.39, 13.65], [-5.26, 7.9, 14.33], [-7.71, 7.16, 14.33], [-8.05, 5.02, 15.18], [-6.49, 7.53, 15.18], [-9.82, 3.77, 16.02], [-6.28, 6.26, 16.02], [-3.48, 6.26, 16.7], [-9.49, 8.79, 16.7], [-10.85, 5.02, 17.55], [-9.28, 7.53, 17.55], [-4.92, 7.16, 18.39], [-8.05, 7.9, 18.39], [-6.82, 5.39, 19.07], [-9.28, 4.65, 19.07], [-6.49, 7.53, 19.92], [-8.05, 5.02, 19.92], [-8.26, 6.28, 20.77], [-7.84, 3.75, 20.76], [-7.5, 8.77, 21.46], [-5.45, 6.3, 21.45], [-9.28, 7.53, 22.31], [-5.28, 5.03, 22.3], [-12.07, 4.63, 23.15], [-4.02, 5.39, 23.14], [-5.2, 7.88, 23.84], [-7.73, 7.16, 23.86], [-8.15, 5.09, 24.72], [-6.44, 7.47, 24.7], [-9.73, 3.71, 25.55], [-6.24, 6.18, 25.48], [-9.25, 6.22, 7.07], [-1.26, 3.81, 7.06], [-10.85, 5.02, 8.08], [-1.23, 2.51, 7.86], [-10.56, 7.25, 8.76], [0.04, 2.78, 8.77], [-12.4, 5.36, 9.57], [1.88, 4.67, 9.57], [1.56, 2.51, 10.37], [3.13, 5.02, 10.41], [-0.2, 1.26, 11.25], [-10.31, 8.77, 11.25], [0.55, 3.76, 11.95], [-11.06, 6.28, 11.95], [-1.23, 2.51, 12.8], [-10.85, 5.02, 12.8], [-0.89, 4.65, 13.65], [-9.62, 5.39, 13.65], [-10.85, 7.9, 14.33], [0.34, 2.14, 14.33], [0.0, 0.0, 15.18], [-12.08, 7.53, 15.18], [1.36, 3.77, 16.02], [-11.87, 6.26, 16.02], [-9.07, 6.26, 16.7], [-1.44, 3.77, 16.7], [0.33, 5.02, 17.55], [-1.23, 2.51, 17.55], [-10.51, 7.16, 18.39], [-0.0, 2.88, 18.39], [-12.41, 5.39, 19.07], [1.9, 4.65, 19.07], [1.56, 2.51, 19.92], [0.0, 0.0, 19.92], [-0.21, 1.27, 20.76], [-10.31, 8.77, 20.77], [0.53, 3.74, 21.45], [-11.06, 6.28, 21.46], [-1.23, 2.47, 22.3], [-10.84, 5.02, 22.3], [-0.9, 4.65, 23.14], [-9.62, 5.4, 23.15], [-10.83, 7.88, 23.86], [0.28, 2.15, 23.84], [-10.41, 9.96, 24.72], [1.51, 2.57, 24.71], [1.32, 3.87, 25.48], [-11.97, 6.33, 25.56], [-1.2, 1.2, 7.07], [-6.84, 3.81, 7.06], [0.33, 5.02, 8.08], [-3.69, 7.52, 7.86], [-2.5, 2.23, 8.76], [-5.55, 2.78, 8.77], [-1.22, 5.36, 9.57], [-3.71, 4.67, 9.57], [-4.03, 2.51, 10.37], [-2.46, 5.02, 10.41], [-2.66, 6.28, 11.25], [-2.26, 3.75, 11.25], [-5.04, 3.76, 11.95], [-3.01, 1.26, 11.95], [-3.69, 7.53, 12.8], [0.33, 5.02, 12.8], [-6.48, 4.65, 13.65], [1.56, 5.39, 13.65], [-2.8, 2.88, 14.33], [-5.25, 2.14, 14.33], [-2.46, 5.02, 15.18], [-4.03, 2.51, 15.18], [-4.23, 3.77, 16.02], [-0.69, 6.26, 16.02], [-1.02, 1.24, 16.7], [-7.03, 3.77, 16.7], [-5.26, 5.02, 17.55], [-6.82, 2.51, 17.55], [-2.46, 2.14, 18.39], [-5.59, 2.88, 18.39], [-1.23, 5.39, 19.07], [-3.69, 4.65, 19.07], [-4.03, 2.51, 19.92], [-2.46, 5.02, 19.92], [-2.66, 6.29, 20.77], [-2.26, 3.75, 20.77], [-5.05, 3.76, 21.46], [-3.0, 1.26, 21.46], [-6.82, 2.55, 22.3], [0.35, 5.01, 22.3], [-6.5, 4.67, 23.14], [1.58, 5.37, 23.14], [-2.75, 2.78, 23.95], [-5.29, 2.24, 23.95], [-2.46, 5.02, 24.51], [-4.02, 2.51, 24.83], [-4.02, 3.81, 25.66], [-0.9, 6.23, 25.66], [-11.23, 7.02, 46.59], [-9.67, 9.53, 46.45], [-9.66, 9.53, 43.51], [-11.23, 7.03, 43.61], [-11.23, 7.02, 40.48], [-9.67, 9.53, 40.48], [-9.67, 9.53, 37.47], [-11.23, 7.02, 37.47], [-11.23, 7.02, 34.45], [-9.67, 9.53, 34.45], [-9.71, 9.55, 31.48], [-11.16, 6.97, 31.3], [-11.21, 7.08, 28.12], [-9.93, 9.26, 26.65], [-2.42, 5.01, 46.59], [-3.99, 2.5, 46.45], [-3.98, 2.51, 43.51], [-2.42, 5.02, 43.61], [-2.42, 5.01, 40.48], [-3.98, 2.5, 40.48], [-3.98, 2.5, 37.47], [-2.42, 5.01, 37.47], [-2.42, 5.01, 34.45], [-3.98, 2.5, 34.45], [-3.98, 2.5, 31.51], [-2.42, 5.01, 31.48], [-2.42, 5.02, 28.5], [-3.98, 2.52, 28.74], [-1.57, 1.0, 46.59], [-0.01, 3.5, 46.45], [-0.0, 3.51, 43.51], [-1.57, 1.0, 43.61], [-1.57, 1.0, 40.48], [-0.01, 3.5, 40.48], [-0.01, 3.5, 37.47], [-1.57, 1.0, 37.47], [-1.57, 1.0, 34.45], [-0.01, 3.5, 34.45], [-0.04, 3.44, 31.42], [-1.59, 0.89, 31.41], [-1.83, 0.92, 27.96], [-0.06, 3.28, 28.61], [-7.26, 8.02, 46.59], [-8.82, 5.51, 46.45], [-8.81, 5.52, 43.51], [-7.25, 8.03, 43.61], [-7.25, 8.02, 40.48], [-8.82, 5.51, 40.48], [-8.82, 5.51, 37.47], [-7.25, 8.02, 37.47], [-7.25, 8.02, 34.45], [-8.82, 5.51, 34.45], [-8.78, 5.48, 31.48], [-7.33, 8.06, 31.3], [-7.29, 7.95, 28.13], [-8.6, 5.76, 26.67], [-6.4, 4.01, 46.59], [-4.84, 6.51, 46.45], [-4.83, 6.52, 43.51], [-6.4, 4.01, 43.61], [-6.4, 4.01, 40.48], [-4.84, 6.51, 40.48], [-4.84, 6.51, 37.47], [-6.4, 4.01, 37.47], [-6.4, 4.01, 34.45], [-4.84, 6.51, 34.45], [-4.8, 6.58, 31.41], [-6.39, 4.11, 31.4], [-6.16, 4.1, 27.97], [-4.78, 6.76, 28.6]], "largest_force_eV_per_A": 0.027}, "notes_on_the_results": {"warnings": ["The joined cell has rearranged, moving an atom of F in CsF by 1.8 Å, and another search could end elsewhere."]}, "run_times": ["structure search with the learned potential PET-MAD and D3 (214 atoms): 973 s on 16 vCPUs (AMD EPYC).", "r²SCAN+rVV10 potentials and edges of a bulk crystal in our DFT code (12 atoms): 5 s on 16 vCPUs (AMD EPYC).", "HSE06 band edges of a bulk crystal in our DFT code (12 atoms): 121 s on 16 vCPUs (Intel Xeon).", "r²SCAN+rVV10 potentials and edges of a bulk crystal in our DFT code (2 atoms): 6 s on 16 vCPUs (AMD EPYC).", "HSE06 band edges of a bulk crystal in our DFT code (2 atoms): 6 s on 16 vCPUs (AMD EPYC).", "r²SCAN+rVV10 relaxation of a slab in our DFT code, 2 runs (144 to 214 atoms): 890 to 8,802 s each on 16 vCPUs (Intel Xeon).", "r²SCAN+rVV10 single point of a slab in our DFT code, 2 runs (144 to 214 atoms): 253 to 3,005 s each on 16 vCPUs (Intel Xeon).", "r²SCAN+rVV10 relaxation of a slab in our DFT code (70 atoms): 73 s on 16 vCPUs (Intel Xeon).", "r²SCAN+rVV10 single point of a slab in our DFT code (70 atoms): 40 s on 16 vCPUs (AMD EPYC)."]}